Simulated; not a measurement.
{"reaction": "WOF4 + SiH4 → WO(SiH3)F3 + HF", "what": "Silylation in the gas: the SiH3 of SiH4 takes the place of F on W, and that leaves with its H.", "about": "One reaction of two uncharged molecules in the gas. The first is a precursor for atomic layer or chemical vapour deposition, a fragment of one or the product of its earlier exchanges, and the other a co-reactant, etchant, by-product or radical that it may meet. Such reactions run where doses overlap, and are only analogues of those on a surface. The reaction was listed by rule, so the same pair may react faster in another way, and its molecules may never have been made. Each is taken as a monomer, though some, such as BH3 and many of Al's, dimerise. Formulas show which atoms are joined, and no multiple bonds.", "method": {"program": "PySCF 2.15.1, in Gaussian basis sets with density fitting. Elements beyond Kr have scalar-relativistic core potentials, and lighter ones no relativity.", "search": "The learned potential OrbMol-v2 searched each molecule's shapes, conformers and spins. It sought the path from random guesses with the bonds half made, and by drawing the free molecules together, and followed each saddle down on both sides. Isomers of one complex are taken to interconvert freely.", "structures": "The lowest few forms of each molecule and the lowest path's saddles were relaxed in ωB97X-D3(BJ), in def2-TZVP with def2-SVP on C and H. So were that path's intermediates, and the reactants' complex and the deepest one where the potential binds them by over 34 kJ/mol, in one whole spin. That functional also gave the harmonic vibrations (by finite differences), the dipoles, the Mayer bond orders and the Hirshfeld charges, whose free atoms are spherical, spin-restricted Hartree–Fock ones. A structure that is marked as repeated is ωB97X-V's instead, as are its vibrations.", "energies": "Single points on those structures in def2-TZVPD, with no counterpoise correction. ωB97M-V is the main method, and each molecule has the spin that is lowest in it. Open shells are unrestricted, and so is a singlet saddle, pair's complex or molecule with a partly filled d shell, where ωB97X-D3(BJ) finds that lower. Those states were tested for stability only in that functional, from which the others start. The d⁰ molecules of Cr, Ru and Os were tested too, unless a doubt says otherwise, but are taken as open shells only where all four functionals prefer that by 8 kJ/mol or more, since exact exchange favours it. Other singlet molecules are restricted and untested. r²SCAN has no exact exchange, and usually puts barriers too low. Spin–orbit coupling is left out, but for the levels of free O, OH and halogen atoms, which are from separate first-order PBE0 runs in our DFT code.", "CCSD(T)": "On restricted Hartree–Fock orbitals with a frozen core, in def2-TZVPP, plus MP2's change on going to def2-QZVPP. It isn't extrapolated to a complete basis. Transition metals' outer s and p shells, and the d shells of Ga to Br and In to I, are correlated in these valence bases with no counterpoise correction, which overbinds their saddles and complexes (by up to 26 kJ/mol, or 39%, in a few tests in MP2).", "thermal_terms": "Ideal gases at 1 bar, of rigid rotors with unscaled harmonic vibrations, each in one conformer. The entropy of modes under about 100 cm⁻¹ is damped by Grimme's formula. All the methods share these terms.", "rates": "Transition-state theory from the free reactants over each saddle, with Eckart's tunnelling. That is in series with their meeting, as hard spheres 5 Å across, and with the products' parting, by detailed balance with such a meeting (or for a single product, with its falling apart at kT/h). They're forward rates, in the limit of high pressure, with any complex in a steady state. An error of 10 kJ/mol changes one eightfold at 300 °C. The shared entropies' error can be tenfold too, and isn't in the spread."}, "known_errors": ["Against measurements on small molecules, ωB97M-V missed three of our five marks. Its reaction enthalpies are off by 7 kJ/mol on average (8%) in 27 cases with no transition metal, which passed, and by 20 (24%) in 14 with one, which missed. Its 16 rates of abstraction are off threefold on average, which passed. Its 12 other rates are off twentyfold, and their changes between like cases by 106%, which missed. The worst are its only two of transition metals: Ti(NMe2)4 with NH3 is ten million times too slow, for no known reason, and Fe(CO)4 with H2, which changes spin, 20,000 times too fast. Its 20 activation energies are off by 7 kJ/mol (42%), which missed. In that order CCSD(T), which lacks that Ti case, is off by 6%, 16%, elevenfold, eightfold and 21%. Four more cases have no calculated rate. Nearly all the rates are of silanes and germanes, and none is of Mo, W, Ru, Rh or Ir, nor of an exchange between centres, a silylation, an addition to an oxo or a transfer of O.", "In 47 random cases with a rate, most of them small, a separate search from other random starts gave one over ten times higher in 1 (2%), by 300,000 times, and over ten times lower in 2.", "DFT refines only the potential's lowest saddle for a stage, unless that fails. "], "molecules": {"WOF4": {"spin": "singlet", "reacting_bonds": ["W–F 1.85 Å, order 1.02"], "charges_e": ["W +1.01"], "dipole_D": 0.39, "symmetry_number": 4}, "SiH4": {"spin": "singlet", "reacting_bonds": ["H–Si 1.48 Å, order 0.96"], "dipole_D": 0.0, "symmetry_number": 12}, "WO(SiH3)F3": {"spin": "singlet", "reacting_bonds": ["W–Si 2.57 Å, order 0.94"], "charges_e": ["W +0.81"], "dipole_D": 1.28, "symmetry_number": 1}, "HF": {"spin": "singlet", "reacting_bonds": ["H–F 0.93 Å, order 0.97"], "dipole_D": 1.9, "symmetry_number": 1}}, "reaction_enthalpy_at_298_K_kJ_mol": {"ωB97M-V": 126.6, "PW6B95-D3(BJ)": 123.4, "PBE0-D3(BJ)": 116.9, "r²SCAN-D4": 141.3, "CCSD(T)": 124.2, "range": "24.4 kJ/mol, 19% of their mean size", "signs": "agree"}, "of_which_zero_point_kJ_mol": 1.0, "reaction_entropy_at_298_K_J_mol_K": 20.9, "ωB97M-V_reaction_free_energy_at_1_bar_kJ_mol": {"100 °C": 119.0, "200 °C": 116.8, "300 °C": 114.4, "400 °C": 111.9}, "paths": [{"whole_spin": "singlet", "tries": 192, "path": "The lowest found. A lower one may exist.", "stages": [{"repeated": "So it was repeated in ωB97X-V, which gave any structure and vibrations here. ", "saddle_between": "the reactants' complex and the products' complex, by descents in DFT", "imaginary_mode_cm-1": "1150i", "enthalpy_over_the_free_reactants_at_298_K_kJ_mol": {"ωB97M-V": 192.8, "PW6B95-D3(BJ)": 186.8, "PBE0-D3(BJ)": 173.9, "r²SCAN-D4": 175.9, "CCSD(T)": 191.0, "range": "18.9 kJ/mol, 10% of their mean size", "signs": "agree"}, "of_which_zero_point_kJ_mol": -2.0, "entropy_at_298_K_J_mol_K": -129.3, "parting": ["W–F 2.15 Å, order 0.43", "H–Si 1.83 Å, order 0.39"], "forming": ["W–Si 2.84 Å, order 0.54", "H–F 1.22 Å, order 0.36"], "other_bonds_between_the_two": ["W–H 1.99 Å, order 0.19"], "charge_on_the_first_reactants_atoms_e": -0.14, "structure_Å": "W 0.00 0.00 0.00; F 1.56 0.85 -0.50; F -1.16 1.15 -1.40; F 0.03 -1.16 -1.44; F -0.54 1.37 1.11; O 0.34 -1.13 1.19; Si -2.68 -0.89 0.28; H -3.83 -0.38 -0.51; H -2.88 -0.61 1.72; H -1.81 0.35 -0.75; H -2.47 -2.33 0.01"}], "lowest_complexes_found": [{"what": "the products' complex", "enthalpy_over_the_free_reactants_at_298_K_kJ_mol": {"ωB97M-V": 97.9, "PW6B95-D3(BJ)": 97.8, "PBE0-D3(BJ)": 94.6, "r²SCAN-D4": 111.8, "range": "17.2 kJ/mol, 17% of their mean size", "signs": "agree"}, "entropy_at_298_K_J_mol_K": -107.5, "parting": ["W–F 2.57 Å, order 0.18", "H–Si 4.03 Å, order 0.00"], "forming": ["W–Si 2.58 Å, order 0.94", "H–F 0.94 Å, order 0.91"], "charge_on_the_first_reactants_atoms_e": -0.22}]}], "rates": {"°C": [100, 200, 300, 400], "log10_rate_constant_cm3_per_molecule_and_s": {"ωB97M-V": [-39.8, -34.0, -30.2, -27.5], "PW6B95-D3(BJ)": [-38.9, -33.4, -29.7, -27.0], "PBE0-D3(BJ)": [-37.1, -31.9, -28.5, -26.0], "r²SCAN-D4": [-37.4, -32.2, -28.7, -26.2], "CCSD(T)": [-39.5, -33.8, -30.1, -27.4], "range": [2.7, 2.1, 1.7, 1.5]}, "ωB97M-V_log10_chance_per_collision": [-30.4, -24.7, -20.9, -18.2], "ωB97M-V_limited_at_300_°C_by": "a saddle", "ωB97M-V_tunnelling_factor_at_the_highest_saddle": [2.6, 1.8, 1.5, 1.3]}, "run_times": ["search over shapes, conformers and spins, with the learned potential OrbMol-v2, 4 runs (2 to 9 atoms): 12 to 22 s each on 4 vCPUs (AMD EPYC, Intel Xeon).", "ωB97X-D3(BJ) relaxations and vibrations, and single points in four functionals, in PySCF, 2 runs (6 to 9 atoms): 185 to 342 s each on 8 vCPUs (AMD EPYC, Intel Xeon).", "ωB97X-D3(BJ) relaxations and vibrations, and single points in four functionals, in PySCF, 2 runs (2 to 5 atoms): 10 to 24 s each on 4 vCPUs (AMD EPYC).", "search for a reaction's path, with the learned potential OrbMol-v2, 2 runs (11 atoms): 147 to 592 s each on 16 vCPUs (AMD EPYC, Intel Xeon).", "ωB97X-D3(BJ) saddle search and vibrations, and single points in four functionals, in PySCF (11 atoms): 1,957 s on 8 vCPUs (AMD EPYC).", "ωB97X-V saddle search and vibrations, and single points in four functionals, in PySCF (11 atoms): 1,533 s on 32 vCPUs (AMD EPYC).", "ωB97X-D3(BJ) relaxation of a complex, its vibrations, and single points in four functionals, in PySCF (11 atoms): 917 s on 8 vCPUs (AMD EPYC).", "CCSD(T) in a triple-zeta basis, and MP2 in that and a quadruple-zeta one, in PySCF, 2 runs (9 to 11 atoms): 643 to 1,895 s each on 16 vCPUs (AMD EPYC).", "CCSD(T) in a triple-zeta basis, and MP2 in that and a quadruple-zeta one, in PySCF (6 atoms): 486 s on 8 vCPUs (AMD EPYC).", "CCSD(T) in a triple-zeta basis, and MP2 in that and a quadruple-zeta one, in PySCF, 2 runs (2 to 5 atoms): 4 to 38 s each on 4 vCPUs (AMD EPYC)."]}